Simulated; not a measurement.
{"reaction": "HfF4 + AlI3 → HfF3I + AlFI2", "what": "Exchange of ligands in the gas: F on Hf changes places with I on the Al of AlI3.", "about": "One reaction of two uncharged molecules in the gas. The first is a precursor for atomic layer or chemical vapour deposition, a fragment of one or the product of its earlier exchanges, and the other a co-reactant, etchant, by-product or radical that it may meet. Such reactions run where doses overlap, and are only analogues of those on a surface. The reaction was listed by rule, so the same pair may react faster in another way, and its molecules may never have been made. Each is taken as a monomer, though some, such as BH3 and many of Al's, dimerise. Formulas show which atoms are joined, and no multiple bonds.", "method": {"program": "PySCF 2.15.1, in Gaussian basis sets with density fitting. Elements beyond Kr have scalar-relativistic core potentials, and lighter ones no relativity.", "search": "The learned potential OrbMol-v2 searched each molecule's shapes, conformers and spins. It sought the path from random guesses with the bonds half made, and by drawing the free molecules together, and followed each saddle down on both sides. Isomers of one complex are taken to interconvert freely.", "structures": "The lowest few forms of each molecule and the lowest path's saddles were relaxed in ωB97X-D3(BJ), in def2-TZVP with def2-SVP on C and H. So were that path's intermediates, and the reactants' complex and the deepest one where the potential binds them by over 34 kJ/mol, in one whole spin. That functional also gave the harmonic vibrations (by finite differences), the dipoles, the Mayer bond orders and the Hirshfeld charges, whose free atoms are spherical, spin-restricted Hartree–Fock ones.", "energies": "Single points on those structures in def2-TZVPD, with no counterpoise correction. ωB97M-V is the main method, and each molecule has the spin that is lowest in it. Open shells are unrestricted, and so is a singlet saddle, pair's complex or molecule with a partly filled d shell, where ωB97X-D3(BJ) finds that lower. Those states were tested for stability only in that functional, from which the others start. The d⁰ molecules of Cr, Ru and Os were tested too, unless a doubt says otherwise, but are taken as open shells only where all four functionals prefer that by 8 kJ/mol or more, since exact exchange favours it. Other singlet molecules are restricted and untested. r²SCAN has no exact exchange, and usually puts barriers too low. Spin–orbit coupling is left out, but for the levels of free O, OH and halogen atoms, which are from separate first-order PBE0 runs in our DFT code.", "CCSD(T)": "On restricted Hartree–Fock orbitals with a frozen core, in def2-TZVPP, plus MP2's change on going to def2-QZVPP. It isn't extrapolated to a complete basis. Transition metals' outer s and p shells, and the d shells of Ga to Br and In to I, are correlated in these valence bases with no counterpoise correction, which overbinds their saddles and complexes (by up to 26 kJ/mol, or 39%, in a few tests in MP2).", "thermal_terms": "Ideal gases at 1 bar, of rigid rotors with unscaled harmonic vibrations, each in one conformer. The entropy of modes under about 100 cm⁻¹ is damped by Grimme's formula. All the methods share these terms.", "rates": "Transition-state theory from the free reactants over each saddle, with Eckart's tunnelling. That is in series with their meeting, as hard spheres 5 Å across, and with the products' parting, by detailed balance with such a meeting (or for a single product, with its falling apart at kT/h). They're forward rates, in the limit of high pressure, with any complex in a steady state. An error of 10 kJ/mol changes one eightfold at 300 °C. The shared entropies' error can be tenfold too, and isn't in the spread."}, "known_errors": ["Against measurements on small molecules, ωB97M-V missed three of our five marks. Its reaction enthalpies are off by 7 kJ/mol on average (8%) in 27 cases with no transition metal, which passed, and by 20 (24%) in 14 with one, which missed. Its 16 rates of abstraction are off threefold on average, which passed. Its 12 other rates are off twentyfold, and their changes between like cases by 106%, which missed. The worst are its only two of transition metals: Ti(NMe2)4 with NH3 is ten million times too slow, for no known reason, and Fe(CO)4 with H2, which changes spin, 20,000 times too fast. Its 20 activation energies are off by 7 kJ/mol (42%), which missed. In that order CCSD(T), which lacks that Ti case, is off by 6%, 16%, elevenfold, eightfold and 21%. Four more cases have no calculated rate. Nearly all the rates are of silanes and germanes, and none is of Mo, W, Ru, Rh or Ir, nor of an exchange between centres, a silylation, an addition to an oxo or a transfer of O.", "In 47 random cases with a rate, most of them small, a separate search from other random starts gave one over ten times higher in 1 (2%), by 300,000 times, and over ten times lower in 2.", "DFT refines only the potential's lowest saddle for a stage, unless that fails. "], "molecules": {"HfF4": {"spin": "singlet", "reacting_bonds": ["Hf–F 1.90 Å, order 0.98"], "charges_e": ["Hf +1.07"], "dipole_D": 0.01, "symmetry_number": 12}, "AlI3": {"spin": "singlet", "reacting_bonds": ["Al–I 2.43 Å, order 1.29"], "charges_e": ["Al +0.35"], "dipole_D": 0.01, "symmetry_number": 6}, "HfF3I": {"spin": "singlet", "reacting_bonds": ["Hf–I 2.67 Å, order 1.11"], "charges_e": ["Hf +0.89"], "dipole_D": 0.33, "symmetry_number": 3}, "AlFI2": {"spin": "singlet", "reacting_bonds": ["Al–F 1.64 Å, order 1.14"], "charges_e": ["Al +0.50"], "dipole_D": 0.93, "symmetry_number": 2}}, "reaction_enthalpy_at_298_K_kJ_mol": {"ωB97M-V": 4.6, "PW6B95-D3(BJ)": 6.4, "PBE0-D3(BJ)": 9.4, "r²SCAN-D4": 3.5, "CCSD(T)": 2.5, "range": "6.9 kJ/mol, of values near zero", "signs": "agree"}, "of_which_zero_point_kJ_mol": 0.7, "reaction_entropy_at_298_K_J_mol_K": 23.1, "ωB97M-V_reaction_free_energy_at_1_bar_kJ_mol": {"100 °C": -4.1, "200 °C": -6.6, "300 °C": -9.0, "400 °C": -11.4}, "paths": [{"whole_spin": "singlet", "tries": 64, "path": "The lowest found. A lower one may exist.", "stages": [{"no_barrier": "On the potential the free products can fall together into the reactants' complex with no barrier. ωB97X-D3(BJ) single points at 19 places on that approach, from +1 to -168 kJ/mol over those molecules in their lowest spins, show none over 4 kJ/mol, though one between two of them wouldn't show, and that functional and basis tend to bind more than ωB97M-V does."}], "lowest_complexes_found": [{"what": "an intermediate with both the old and the new bonds, off the path that was found", "enthalpy_over_the_free_reactants_at_298_K_kJ_mol": {"ωB97M-V": -118.1, "PW6B95-D3(BJ)": -122.5, "PBE0-D3(BJ)": -107.6, "r²SCAN-D4": -110.7, "range": "14.9 kJ/mol, 13% of their mean size", "signs": "agree"}, "entropy_at_298_K_J_mol_K": -168.1, "parting": ["Hf–F 2.22 Å, order 0.34", "Al–I 2.53 Å, order 0.89"], "forming": ["Hf–I 3.04 Å, order 0.42", "Al–F 1.76 Å, order 0.74"], "other_bonds_between_the_two": ["Hf–I 3.04 Å, order 0.42"], "charge_on_the_first_reactants_atoms_e": -0.25}, {"what": "the products' complex", "enthalpy_over_the_free_reactants_at_298_K_kJ_mol": {"ωB97M-V": -138.5, "PW6B95-D3(BJ)": -136.2, "PBE0-D3(BJ)": -126.2, "r²SCAN-D4": -139.1, "range": "12.9 kJ/mol, 10% of their mean size", "signs": "agree"}, "entropy_at_298_K_J_mol_K": -162.1, "parting": ["Hf–F 2.14 Å, order 0.44", "Al–I 4.60 Å, order 0.00"], "forming": ["Hf–I 2.65 Å, order 1.22", "Al–F 1.79 Å, order 0.65"], "other_bonds_between_the_two": ["F–Al 1.79 Å, order 0.65"], "charge_on_the_first_reactants_atoms_e": -0.05}]}], "rates": {"no_saddle": "The methods enter only by the reaction's free energy, so their agreement says nothing of the rate's error.", "°C": [100, 200, 300, 400], "log10_rate_constant_cm3_per_molecule_and_s": {"ωB97M-V": [-9.9, -9.8, -9.7, -9.7], "PW6B95-D3(BJ)": [-9.9, -9.8, -9.7, -9.7], "PBE0-D3(BJ)": [-10.1, -9.9, -9.8, -9.7], "r²SCAN-D4": [-9.8, -9.8, -9.7, -9.7], "CCSD(T)": [-9.8, -9.7, -9.7, -9.7], "range": [0.3, 0.2, 0.1, 0.0]}, "ωB97M-V_log10_chance_per_collision": [-0.1, -0.1, -0.1, -0.1], "ωB97M-V_limited_at_300_°C_by": "the reactants' meeting, so this is only a ceiling, and the need to line up can make the real rate far lower"}, "doubts": ["Some of these results are doubtful; see the notes after them."], "notes_on_the_results": {"doubts": ["At 100 °C and 1 bar a complex's free energy in ωB97M-V is 73 kJ/mol under both the free reactants' and the products'. So once collisions have cooled it the pair can be held there, and the products may come far more slowly than this rate, which counts only free reactants."]}, "run_times": ["search over shapes, conformers and spins, with the learned potential OrbMol-v2, 4 runs (4 to 5 atoms): 13 to 20 s each on 4 vCPUs (AMD EPYC).", "ωB97X-D3(BJ) relaxations and vibrations, and single points in four functionals, in PySCF, 4 runs (4 to 5 atoms): 80 to 246 s each on 8 vCPUs (AMD EPYC).", "search for a reaction's path, with the learned potential OrbMol-v2 (9 atoms): 210 s on 16 vCPUs (AMD EPYC).", "ωB97X-D3(BJ) single points along a path, in PySCF (9 atoms): 352 s on 16 vCPUs (AMD EPYC).", "ωB97X-D3(BJ) relaxation of a complex, its vibrations, and single points in four functionals, in PySCF, 2 runs (9 atoms): 1,006 to 1,017 s each on 16 vCPUs (AMD EPYC).", "CCSD(T) in a triple-zeta basis, and MP2 in that and a quadruple-zeta one, in PySCF, 4 runs (4 to 5 atoms): 117 to 326 s each on 8 vCPUs (AMD EPYC, Intel Xeon)."]}